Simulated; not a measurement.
{"material": "Fd-3m Gd₂Sn₂O₇(110) on Cmc2₁ BaMgF₄(010)", "family": "junctions of semiconductors and insulators", "design": {"substrate": "BaMgF4", "film": "Gd2Sn2O7", "fit": 1}, "method": "One abrupt interface between two stoichiometric slabs in vacuum, at 0 K, with the film strained to the substrate. Indices are on the axes of each space group's standard setting. Each crystal was relaxed beforehand in r²SCAN+rVV10 in VASP. The learned potential PET-MAD ranked its faces and endings, and with D3 chose the arrangement, and but for magnetic metals and some other magnets set the film's thinning and inner displacements and each slab's far face, which DFT holds as they are. r²SCAN+rVV10 in our DFT code (PAW, 480 eV, dipole correction) relaxed up to 6 Å on each side of the interface, and the same atoms of each slab alone, for up to three pairs of endings. The values are those of the pair with the highest work of separation less the cost of its two cuts, which is the potential's less what the bare slabs gain in DFT. Band edges are those of the unstrained bulk crystals in HSE06, plus any spin–orbit shift from r²SCAN in VASP, lined up by the atoms' potentials in each slab's middle, and followed to the interface along any field there.", "check_against_measurements": {"summary": "The valence offsets were compared with published measurements on 103 pairs, whatever face was measured, and the conduction offsets on 40, many of them derived from measured gaps. They were 0.91 and 0.93 eV off (root mean square). Half of the valence offsets were within 0.38 eV, but 19 missed by over 1 eV, and the worst by 3.9 eV. Sorted afterwards, those with a face that is said to be made neutral by a partly filled plane, or with a warning of a field, did no better than predicting no change, and those with a gap of over 6 eV were about 1.2 eV off. The work and the dipole are unchecked. About a fifth of the library was added after this comparison: most of its magnets, ordered alloys and semimetals, every crystal of over 24 atoms, and those with Pr, Nd or a noble gas.", "properties": {"valence offset": {"bar": "missed, with a mean error in a change of 0.92 eV, against a bar of 0.35 and 1.76 for predicting no change", "least_change_taken_as_resolved": "0.95 eV"}, "conduction offset": {"bar": "missed, with a mean error in a change of 0.70 eV, against a bar of 0.35 and 1.42 for predicting no change", "least_change_taken_as_resolved": "0.95 eV"}}}, "known_limit": "Where our DFT code holds a lanthanide's 4f shell in the core, it uses pslibrary's PAW files with an added f projector. That projector was set by agreement with VASP, so a repeat in VASP isn't wholly independent. Our DFT code often warns that a k-mesh, which is shifted off Γ, lacks the crystal's symmetry. For 107 bulk crystals with that warning, the HSE06 gaps were within 0.1 eV of VASP's. Its effect on the slabs is untested.", "warnings": ["The 4f electrons of Gd are held in the core, as for a trivalent atom, by pslibrary's PAW files with an added f projector that was set by agreement with VASP.", "Nothing tests how far the two crystals would react in time, or whether this interface could be grown. Other faces, endings or oxygen contents can give very different values."], "caution": "Some of these results are doubtful; see the notes after them.", "substrate": {"formula": "BaMgF4", "space_group": "Cmc2_1", "lattice_lengths_A": [4.108, 14.245, 5.765], "face": "(010)", "cells_in_the_ending": 1, "outer_planes_before_relaxing": "F, F at 0.4 Å, Ba at 0.7 Å, MgF at 1.6 Å", "on_the_relaxed_bare_face": "each element's outermost atom lies at a depth of 0.0 Å for F, 0.9 Å for Ba and 1.4 Å for Mg", "hse06_gap_eV": 9.46, "r2scan_rvv10_gap_without_spin_orbit_coupling_eV": 8.11, "spin_orbit_coupling_included": true, "bare_ionisation_energy_eV": 10.07, "bare_electron_affinity_eV": 0.61}, "film": {"formula": "Gd2Sn2O7", "space_group": "Fd-3m", "lattice_lengths_A": [10.43, 10.43, 10.43], "face": "(110)", "cells_in_the_ending": 1, "outer_planes_before_relaxing": "GdSnO₂, O₂ at 0.6 Å, Gd₂Sn₂O₆ at 2.1 Å (the cut goes through a plane of Gd₂Sn₂O₄, and leaves it partly filled, with GdSnO₂)", "on_the_relaxed_bare_face": "each element's outermost atom lies at a depth of 0.0 Å for O, 0.3 Å for Gd and 0.3 Å for Sn", "note": "The lattice lengths are the unstrained crystal's, and the bare levels the strained film's.", "hse06_gap_eV": 4.56, "r2scan_rvv10_gap_without_spin_orbit_coupling_eV": 3.6, "spin_orbit_coupling_included": true, "bare_ionisation_energy_eV": 7.03, "bare_electron_affinity_eV": 2.47}, "fit": "1 cell of Gd₂Sn₂O₇(110) on 3 of BaMgF₄(010), with [1-10] along [10-1], in 71.1 Å² and 218 atoms; the film is strained by −3.5% and −4.3% in the plane and +3.2% along its normal", "values": {"valence_offset_eV": 2.54, "conduction_offset_eV": -2.37, "work_of_separation_J_per_m2": 0.69, "shortest_distance_across_A": 2.17, "interface_dipole_eV": -0.51, "alignment": "straddling (type I), with the lower conduction edge in Gd₂Sn₂O₇ and the higher valence edge in Gd₂Sn₂O₇"}, "standard_errors": {}, "definitions": {"valence_offset_eV": "The film's valence edge less the substrate's.", "conduction_offset_eV": "The film's conduction edge less the substrate's.", "work_of_separation_J_per_m2": "The energy to part the interface into two relaxed slabs, with the film still strained.", "shortest_distance_across_A": "The shortest distance between an atom of the substrate and one of the film.", "interface_dipole_eV": "How far joining raises the film's levels against the substrate's, from where a common vacuum level puts them."}, "search": ["the learned potential PET-MAD, with D3's dispersion, relaxed 32 placings, and has a work of separation of 0.72 J/m² for this one", "BaMgF₄ ends, before relaxing and in one cell of its face, in F, F at 0.4 Å, Ba at 0.7 Å, MgF at 1.6 Å", "Gd₂Sn₂O₇ ends, before relaxing and in one cell of its face, in GdSnO₂, O₂ at 0.6 Å, Gd₂Sn₂O₆ at 2.1 Å (the cut goes through a plane of Gd₂Sn₂O₄, and leaves it partly filled, with GdSnO₂)", "the potential has no spin, and was given Y in place of Gd"], "other_endings": [], "bonding": "shortest distance across 2.17 Å (Sn–F, the film's atom first); contacts within 1.17 times their covalent radii and 0.7 Å of both atoms' shortest: Sn–F 1.4 per nm² at 2.17 Å, Gd–F 2.8 per nm² at 2.31–2.33 Å, O–Ba 2.8 per nm² at 2.67–2.85 Å", "structure": {"cell_A": [[4.108, 5.765, 0.0], [-8.217, 5.765, 0.0], [0.0, 0.0, 56.0]], "symbols": "F F Ba Mg F F F F Mg Ba F F F F Ba Mg F F F F Mg Ba F F F F Ba Mg F F F F Mg Ba F F F F Ba Mg F F F F Mg Ba F F F F Ba Mg F F F F Mg Ba F F F F Ba Mg F F F F Mg Ba F F F F Ba Mg F F F F Mg Ba F F F F Ba Mg F F F F Mg Ba F F F F Ba Mg F F F F Mg Ba F F O O Gd Sn O O Gd Gd Sn Sn O O O O O O O O O O Gd Gd Sn Sn O O O O Gd Gd Sn Sn O O O O O O O O O O Gd Gd Sn Sn O O O O Gd Gd Sn Sn O O O O O O O O O O Gd Gd Sn Sn O O O O Gd Gd Sn Sn O O O O O O O O O O Gd Gd Sn Sn O O O O Gd Gd Sn Sn O O O O O O O O Gd Sn O O", "substrate_atoms": 108, "positions_from_the_learned_potential_A": [[-2.05, 10.08, 7.61], [-2.05, 7.2, 7.99], [-4.11, 8.66, 8.48], [-6.16, 5.61, 9.06], [-4.11, 11.34, 9.23], [-2.05, 9.65, 10.14], [-2.05, 6.73, 10.69], [-4.11, 8.43, 11.52], [-2.05, 8.46, 11.66], [-4.11, 11.52, 12.49], [-2.05, 9.96, 12.85], [-2.05, 7.28, 13.21], [-4.11, 10.16, 14.74], [-0.0, 7.08, 15.1], [-2.05, 8.63, 15.46], [-4.11, 11.33, 16.29], [-6.16, 5.54, 16.41], [-4.11, 9.58, 17.22], [-4.11, 6.7, 17.85], [-2.05, 8.42, 18.66], [-4.11, 8.45, 18.78], [-6.16, 5.75, 19.61], [-4.11, 9.96, 19.97], [-0.0, 7.28, 20.34], [-6.16, 4.4, 21.86], [-2.05, 7.08, 22.23], [-4.11, 8.63, 22.6], [-6.22, 5.58, 23.45], [-4.12, 11.31, 23.41], [-2.14, 9.58, 24.33], [-1.98, 6.74, 24.97], [-4.1, 3.08, 25.64], [-2.02, 8.53, 25.98], [-4.2, 5.7, 26.68], [-2.21, 10.1, 27.12], [-1.45, 7.33, 27.4], [2.05, 4.31, 7.61], [-6.16, 7.2, 7.99], [-0.0, 2.89, 8.48], [2.06, 5.61, 9.06], [-0.0, 5.57, 9.23], [2.05, 3.89, 10.14], [-6.16, 6.73, 10.69], [0.0, 2.66, 11.52], [-6.16, 8.46, 11.66], [0.0, 5.75, 12.49], [2.05, 4.2, 12.85], [-6.16, 7.28, 13.21], [0.0, 4.4, 14.74], [-4.11, 7.08, 15.1], [-6.16, 8.63, 15.46], [0.0, 5.57, 16.29], [2.05, 5.54, 16.41], [0.0, 3.82, 17.22], [0.0, 0.94, 17.85], [-6.16, 8.42, 18.66], [0.0, 2.69, 18.78], [2.05, 5.75, 19.61], [0.0, 4.2, 19.97], [-4.11, 7.28, 20.34], [2.05, 4.4, 21.86], [-6.16, 7.08, 22.23], [0.01, 2.85, 22.55], [2.11, 5.58, 23.4], [0.02, 5.57, 23.44], [1.91, 3.83, 24.45], [-6.13, 6.8, 24.97], [-4.02, 8.23, 25.87], [-6.0, 8.44, 26.07], [-0.09, 0.32, 27.97], [2.37, 4.34, 27.02], [-6.04, 7.25, 27.59], [-2.05, 4.31, 7.61], [2.05, 7.2, 7.99], [-4.11, 2.89, 8.48], [-2.05, 5.61, 9.06], [-4.11, 5.57, 9.23], [-2.05, 3.89, 10.14], [2.05, 6.73, 10.69], [0.0, 8.43, 11.52], [-2.05, 2.69, 11.66], [-4.11, 5.75, 12.49], [-2.05, 4.2, 12.85], [-2.05, 1.51, 13.21], [-4.11, 4.4, 14.74], [-0.0, 1.32, 15.1], [-2.05, 2.87, 15.46], [-4.11, 5.57, 16.29], [-2.05, 5.54, 16.41], [-4.11, 3.82, 17.22], [0.0, 6.7, 17.85], [-2.05, 2.66, 18.66], [0.0, 8.45, 18.78], [-2.05, 5.75, 19.61], [-4.11, 4.2, 19.97], [-0.0, 1.51, 20.34], [-2.05, 4.4, 21.86], [2.05, 7.08, 22.23], [-0.02, 8.63, 22.61], [-2.06, 5.58, 23.41], [-4.09, 5.5, 23.6], [-1.83, 3.92, 24.5], [1.99, 6.8, 24.91], [-0.11, 2.57, 26.22], [-2.16, 2.64, 25.98], [0.1, 5.3, 26.19], [-2.09, 4.23, 27.24], [1.27, 7.22, 27.39], [0.15, 5.04, 48.38], [-1.8, 2.31, 48.39], [0.09, 7.36, 48.09], [-1.74, 4.32, 48.11], [-3.76, 3.99, 47.93], [-2.1, 6.34, 47.94], [-0.92, 1.56, 46.31], [1.16, 4.47, 46.31], [-4.95, 4.53, 46.37], [-3.0, 7.26, 46.37], [0.93, 6.78, 46.25], [1.06, 2.35, 46.2], [-4.81, 6.49, 46.51], [-1.7, 8.62, 46.95], [-1.23, 3.97, 46.22], [3.34, 5.07, 46.36], [-3.89, 3.9, 44.76], [-6.18, 4.98, 44.8], [-3.85, 8.25, 44.8], [-2.03, 6.49, 44.77], [-6.11, 7.39, 44.48], [0.21, 7.29, 44.28], [-1.95, 4.48, 44.42], [-4.02, 10.24, 44.56], [-0.04, 4.98, 44.1], [2.32, 3.96, 44.1], [-0.04, 0.65, 44.1], [-1.8, 2.51, 44.1], [-2.97, 7.36, 42.54], [-5.03, 4.47, 42.54], [1.14, 4.47, 42.54], [-0.92, 1.59, 42.54], [-5.06, 6.66, 42.54], [-0.88, 8.04, 42.54], [1.41, 6.45, 42.54], [0.86, 2.5, 42.54], [-3.3, 9.74, 42.54], [-2.65, 4.97, 42.54], [2.3, 3.97, 40.92], [-0.02, 4.97, 40.93], [-1.78, 2.5, 40.92], [-0.05, 0.68, 40.92], [0.11, 7.35, 40.64], [-6.05, 7.35, 40.64], [-4.0, 10.24, 40.63], [-1.94, 4.47, 40.64], [-6.19, 4.97, 40.35], [-3.86, 3.97, 40.35], [-2.11, 6.44, 40.35], [-3.84, 8.26, 40.35], [-0.92, 1.59, 38.73], [1.14, 4.47, 38.73], [-5.02, 4.47, 38.73], [-2.97, 7.35, 38.73], [1.1, 6.66, 38.73], [1.17, 2.28, 38.73], [-4.75, 6.45, 38.73], [-1.19, 8.26, 38.73], [-1.24, 3.97, 38.73], [3.52, 4.97, 38.73], [-3.86, 3.97, 37.12], [-6.19, 4.97, 37.12], [-3.84, 8.26, 37.12], [-2.11, 6.44, 37.12], [-6.05, 7.35, 36.83], [0.11, 7.35, 36.83], [-1.94, 4.47, 36.83], [-4.0, 10.23, 36.83], [-0.02, 4.97, 36.54], [2.3, 3.97, 36.54], [-0.05, 0.68, 36.54], [-1.78, 2.5, 36.54], [-3.03, 7.41, 34.96], [-5.11, 4.49, 34.93], [1.16, 4.45, 34.95], [-0.89, 1.58, 34.96], [-5.08, 6.67, 34.92], [-0.92, 8.07, 35.0], [1.44, 6.43, 34.99], [0.89, 2.49, 34.94], [-3.33, 9.75, 34.87], [-2.72, 5.0, 34.93], [2.29, 4.01, 33.32], [-0.07, 4.99, 33.44], [-1.82, 2.54, 33.45], [-0.05, 0.66, 33.37], [0.19, 7.28, 33.25], [-6.1, 7.38, 32.94], [-4.04, 10.26, 32.83], [-1.99, 4.52, 33.1], [-6.2, 4.97, 32.63], [-3.91, 3.87, 32.71], [-2.05, 6.55, 32.76], [-3.92, 8.26, 32.62], [-1.0, 1.65, 31.37], [1.11, 4.52, 31.16], [-4.94, 4.45, 31.08], [-3.01, 7.24, 31.12], [0.84, 6.82, 31.23], [1.04, 2.38, 31.29], [-4.81, 6.42, 30.92], [-1.87, 8.69, 30.39], [-1.24, 4.03, 31.32], [3.34, 5.14, 31.01], [-3.72, 3.86, 29.53], [-2.14, 6.2, 29.67], [-0.11, 7.33, 29.25], [-1.69, 4.21, 29.37], [0.16, 5.02, 29.06], [-1.34, 2.24, 29.28]], "relaxed_positions_A": [[-2.05, 10.08, 7.61], [-2.05, 7.2, 7.99], [-4.11, 8.66, 8.48], [-6.16, 5.61, 9.06], [-4.11, 11.34, 9.23], [-2.05, 9.65, 10.14], [-2.05, 6.73, 10.69], [-4.11, 8.43, 11.52], [-2.05, 8.46, 11.66], [-4.11, 11.52, 12.49], [-2.05, 9.96, 12.85], [-2.05, 7.28, 13.21], [-4.11, 10.16, 14.74], [0.0, 7.08, 15.1], [-2.05, 8.63, 15.46], [-4.11, 11.33, 16.29], [-6.16, 5.54, 16.41], [-4.11, 9.58, 17.22], [-4.11, 6.7, 17.85], [-2.05, 8.42, 18.66], [-4.11, 8.45, 18.78], [-6.16, 5.75, 19.61], [-4.11, 9.96, 19.97], [0.0, 7.28, 20.34], [-6.16, 4.4, 21.86], [-2.05, 7.08, 22.23], [-4.11, 8.63, 22.6], [-6.22, 5.58, 23.45], [-4.13, 11.31, 23.41], [-2.14, 9.57, 24.32], [-1.98, 6.74, 24.96], [-4.11, 3.08, 25.63], [-2.04, 8.54, 25.96], [-4.2, 5.71, 26.65], [-2.22, 10.12, 27.09], [-1.47, 7.32, 27.38], [2.05, 4.31, 7.61], [-6.16, 7.2, 7.99], [-0.0, 2.89, 8.48], [2.06, 5.61, 9.06], [-0.0, 5.57, 9.23], [2.05, 3.89, 10.14], [-6.16, 6.73, 10.69], [0.0, 2.66, 11.52], [-6.16, 8.46, 11.66], [0.0, 5.75, 12.49], [2.05, 4.2, 12.85], [-6.16, 7.28, 13.21], [0.0, 4.4, 14.74], [-4.11, 7.08, 15.1], [-6.16, 8.63, 15.46], [0.0, 5.57, 16.29], [2.05, 5.54, 16.41], [0.0, 3.82, 17.22], [0.0, 0.94, 17.85], [-6.16, 8.42, 18.66], [0.0, 2.69, 18.78], [2.05, 5.75, 19.61], [0.0, 4.2, 19.97], [-4.11, 7.28, 20.34], [2.05, 4.4, 21.86], [-6.16, 7.08, 22.23], [0.01, 2.86, 22.55], [2.11, 5.58, 23.4], [0.02, 5.58, 23.44], [1.89, 3.83, 24.44], [-6.14, 6.79, 24.98], [-4.03, 8.23, 25.84], [-6.01, 8.44, 26.06], [-0.09, 0.35, 27.92], [2.37, 4.36, 26.99], [-6.02, 7.27, 27.6], [-2.05, 4.31, 7.61], [2.05, 7.2, 7.99], [-4.11, 2.89, 8.48], [-2.05, 5.61, 9.06], [-4.11, 5.57, 9.23], [-2.05, 3.89, 10.14], [2.05, 6.73, 10.69], [0.0, 8.43, 11.52], [-2.05, 2.69, 11.66], [-4.11, 5.75, 12.49], [-2.05, 4.2, 12.85], [-2.05, 1.51, 13.21], [-4.11, 4.4, 14.74], [0.0, 1.32, 15.1], [-2.05, 2.87, 15.46], [-4.11, 5.57, 16.29], [-2.05, 5.54, 16.41], [-4.11, 3.82, 17.22], [0.0, 6.7, 17.85], [-2.05, 2.66, 18.66], [0.0, 8.45, 18.78], [-2.05, 5.75, 19.61], [-4.11, 4.2, 19.97], [0.0, 1.51, 20.34], [-2.05, 4.4, 21.86], [2.05, 7.08, 22.23], [-0.02, 8.63, 22.61], [-2.06, 5.59, 23.4], [-4.09, 5.5, 23.6], [-1.82, 3.92, 24.49], [1.99, 6.81, 24.9], [-0.1, 2.58, 26.21], [-2.17, 2.65, 25.97], [0.09, 5.31, 26.19], [-2.11, 4.23, 27.24], [1.28, 7.21, 27.35], [0.16, 5.03, 48.43], [-1.78, 2.3, 48.44], [0.1, 7.35, 48.15], [-1.72, 4.31, 48.16], [-3.75, 3.98, 47.98], [-2.09, 6.33, 48.0], [-0.9, 1.55, 46.37], [1.17, 4.46, 46.37], [-4.93, 4.52, 46.42], [-2.99, 7.25, 46.43], [0.94, 6.77, 46.31], [1.07, 2.34, 46.25], [-4.8, 6.48, 46.57], [-1.68, 8.61, 47.01], [-1.21, 3.96, 46.27], [3.35, 5.06, 46.41], [-3.88, 3.89, 44.81], [-6.17, 4.97, 44.85], [-3.84, 8.24, 44.85], [-2.02, 6.48, 44.83], [-6.09, 7.38, 44.54], [0.22, 7.28, 44.34], [-1.94, 4.47, 44.47], [-4.01, 10.23, 44.62], [-0.02, 4.97, 44.15], [2.33, 3.95, 44.15], [-0.03, 0.64, 44.16], [-1.79, 2.5, 44.16], [-2.96, 7.34, 42.59], [-5.01, 4.46, 42.59], [1.15, 4.46, 42.59], [-0.9, 1.58, 42.59], [-5.05, 6.65, 42.59], [-0.87, 8.03, 42.59], [1.42, 6.44, 42.59], [0.87, 2.48, 42.6], [-3.28, 9.73, 42.59], [-2.63, 4.96, 42.59], [2.31, 3.96, 40.98], [-0.01, 4.96, 40.98], [-1.77, 2.49, 40.98], [-0.04, 0.67, 40.98], [0.12, 7.34, 40.69], [-6.04, 7.34, 40.69], [-3.99, 10.23, 40.69], [-1.93, 4.46, 40.69], [-6.17, 4.96, 40.4], [-3.85, 3.96, 40.4], [-2.1, 6.43, 40.4], [-3.82, 8.25, 40.41], [-0.9, 1.58, 38.79], [1.15, 4.46, 38.79], [-5.01, 4.46, 38.79], [-2.96, 7.34, 38.79], [1.12, 6.65, 38.79], [1.18, 2.27, 38.79], [-4.74, 6.44, 38.79], [-1.18, 8.25, 38.79], [-1.23, 3.96, 38.79], [3.53, 4.96, 38.79], [-3.85, 3.96, 37.17], [-6.17, 4.96, 37.18], [-3.82, 8.25, 37.17], [-2.1, 6.43, 37.17], [-6.04, 7.34, 36.89], [0.12, 7.34, 36.89], [-1.93, 4.46, 36.88], [-3.99, 10.22, 36.89], [-0.01, 4.96, 36.6], [2.31, 3.96, 36.6], [-0.04, 0.66, 36.6], [-1.77, 2.49, 36.6], [-3.01, 7.4, 34.99], [-5.1, 4.49, 34.96], [1.18, 4.43, 34.99], [-0.87, 1.57, 35.01], [-5.08, 6.68, 34.95], [-0.9, 8.05, 35.03], [1.46, 6.41, 35.03], [0.89, 2.48, 34.98], [-3.33, 9.76, 34.92], [-2.7, 4.98, 34.97], [2.31, 4.0, 33.35], [-0.05, 4.96, 33.48], [-1.8, 2.53, 33.48], [-0.04, 0.65, 33.41], [0.2, 7.26, 33.27], [-6.09, 7.37, 32.96], [-4.03, 10.26, 32.88], [-1.97, 4.51, 33.13], [-6.19, 4.95, 32.67], [-3.89, 3.88, 32.73], [-2.05, 6.53, 32.78], [-3.89, 8.26, 32.66], [-1.0, 1.64, 31.38], [1.13, 4.51, 31.11], [-4.93, 4.46, 31.12], [-2.99, 7.24, 31.15], [0.83, 6.81, 31.22], [1.06, 2.35, 31.25], [-4.79, 6.42, 30.97], [-1.85, 8.69, 30.42], [-1.25, 4.03, 31.32], [3.38, 5.12, 31.04], [-3.74, 3.92, 29.54], [-2.13, 6.23, 29.68], [-0.09, 7.37, 29.23], [-1.71, 4.23, 29.38], [0.14, 5.01, 29.02], [-1.41, 2.25, 29.27]], "largest_force_eV_per_A": 0.027}, "notes_on_the_results": {"warnings": ["In the slab of Gd₂Sn₂O₇, the elements' potentials have shifted from the bulk's by amounts that differ by 0.39 eV, and their mean places its edges.", "Gd₂Sn₂O₇'s bare levels, and so the dipole, are those of its partly filled plane, and may be far from a real surface's. So may the line-up, where the crystals hardly bond.", "The joined cell has rearranged, moving an atom of Ba in BaMgF₄ by 1.3 Å, and another search could end elsewhere."]}, "run_times": ["structure search with the learned potential PET-MAD and D3 (218 atoms): 684 s on 16 vCPUs (Intel Xeon).", "r²SCAN+rVV10 potentials and edges of a bulk crystal in our DFT code (12 atoms): 6 s on 16 vCPUs (AMD EPYC).", "HSE06 band edges of a bulk crystal in our DFT code (12 atoms): 13 s on 16 vCPUs (AMD EPYC).", "r²SCAN+rVV10 potentials and edges of a bulk crystal in our DFT code (22 atoms): 8 s on 16 vCPUs (AMD EPYC).", "HSE06 band edges of a bulk crystal in our DFT code (22 atoms): 67 s on 60 vCPUs (AMD EPYC).", "r²SCAN+rVV10 relaxation of a slab in our DFT code, 2 runs (110 to 218 atoms): 283 to 1,385 s each on 16 vCPUs (AMD EPYC).", "r²SCAN+rVV10 single point of a slab in our DFT code, 2 runs (110 to 218 atoms): 218 to 814 s each on 16 vCPUs (AMD EPYC).", "r²SCAN+rVV10 relaxation of a slab in our DFT code (108 atoms): 80 s on 16 vCPUs (Intel Xeon).", "r²SCAN+rVV10 single point of a slab in our DFT code (108 atoms): 68 s on 16 vCPUs (AMD EPYC)."]}